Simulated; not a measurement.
{"subject": "Segregation of O to the Σ7 (321)[-111] symmetric tilt boundary of W (bcc)", "series": ["Guests at the Σ7 (321)[-111] symmetric tilt boundary of W (bcc), in which the guest changes", "O at the grain boundaries of W (bcc), in which the boundary changes", "O at the Σ7 (321)[-111] symmetric tilt boundary of bcc metals, in which the host changes"], "method": "Plane-wave PAW r²SCAN, at a cutoff of 540 eV, with no spin–orbit coupling, zero-point energy or entropy. The periodic cell has 150 sites and one guest for every 0.94 nm² of the boundary, 9.4 Å from its images. Its size is fixed, and its second boundary, whose atoms are held, is 13.0 Å away. The learned potential PET-MAD proposed forms at the boundary from 66 starts. r²SCAN relaxed 10 of those forms, mostly the likeliest to be lowest. The perfect crystal, in a cell of 128 sites, was searched likewise. The starts had the guest both on sites and in holes, and an atom that it replaces goes to the perfect crystal. A guest beside a vacancy wasn't tried, and a large one may lie lower there. Relaxations ran to 0.015 eV/Å, looser than the program's default, on 4 k-points with a Gaussian smearing of 0.25 eV. Each energy is a single point on 26 k-points, at a smearing of 0.15 eV, with a search for lower electronic states, extrapolated to no smearing. In those the program solves a few k-points and interpolates to the rest, which isn't its default, and the search's trials take a coarser mesh. The other cells' meshes are about as dense. The other methods are such single points on r²SCAN's lowest structures, scaled to their own volume of W: PBEsol (510 eV, lengths × 0.9952) and RPBE (510 eV, lengths × 1.0091). Neighbours are an element's atoms up to 1.25 times as far as its nearest. A segregation energy is a form's energy less that of the guest's lowest form in the perfect crystal, so a negative one means that the boundary binds it. Whether the guest would dissolve or precipitate isn't tested.", "known_errors": "In our tests on 14 cases in metals, twice the area moved the lowest segregation energy by 0.04 eV on average (6% of the mean size, and at most 0.20 eV), and the change in the work of separation by 0.05 eV on average (5% of the mean size, and at most 0.39 eV). Harder searches on other potentials found a form over 0.05 eV lower, in the bulk or at the boundary, in none of 40 random cases, and on the faces in 1 of 40.", "lab_check": "This sort missed its lab check, of segregation energies in metals. Differences between guests' enthalpies in one metal were off by 0.43 eV, or 139% of their measured size. The median of three of our higher-energy boundaries stood for a polycrystal. Ours is the lowest site's energy at 0 K, while a measurement is made hot, and averages over many sites.", "clean_boundary": {"method": "r²SCAN", "crystal": "bcc", "sigma": 7, "disorientation_deg": 38.21, "energy_J_m2": 2.531, "excess_volume_A": 0.29, "work_of_separation_J_m2": 5.1, "roomiest_hole_radius_A": 2.1, "roomiest_hole_radius_in_the_bulk_A": 1.77, "repeat_in_coincidence_cells": 1, "found_by": "A search of 3,081 trials on interatomic potentials, ranked by the learned PET-MAD, varied the grains' slide, the boundary's number of atoms and its repeat, at the crystal's composition. r²SCAN relaxed the lowest candidates, and this is the lowest of those that ended soundly, or the simplest that ties with it."}, "in_the_perfect_crystal": [{"form": "interstitial", "r²SCAN": {"nearest_site_of_the_clean_cell_A": 1.76, "guest_to_neighbours_A": {"W": [1.95, 1.95, 1.96, 1.96]}, "guest_Voronoi_volume_A3": 10.2, "largest_move_of_the_host_A": 0.19, "guest_Bader_charge_e": -1.31}}, {"form": "in place of W", "r²SCAN": {"site_without_the_guest": {"neighbours": "14 W at a mean 2.92 Å", "Voronoi_volume_A3": 15.9}, "guest_off_that_site_A": 1.28, "guest_to_neighbours_A": {"W": [2.05, 2.21, 2.21, 2.21, 2.21]}, "guest_Voronoi_volume_A3": 13.7, "largest_move_of_the_host_A": 0.16, "guest_Bader_charge_e": -1.23, "above_the_lowest_eV": 0.28}}], "at_the_boundary": [{"form": "interstitial, 0.5 Å from the plane", "such_places_per_nm2": 5.32, "r²SCAN": {"nearest_site_of_the_clean_cell_A": 1.79, "guest_to_neighbours_A": {"W": [2.02, 2.04, 2.05, 2.11]}, "guest_Voronoi_volume_A3": 13.0, "largest_move_of_the_host_A": 0.25, "guest_Bader_charge_e": -1.27, "segregation_energy_eV": -3.05}}, {"form": "interstitial, 0.3 Å from the plane", "such_places_per_nm2": 5.32, "r²SCAN": {"nearest_site_of_the_clean_cell_A": 1.97, "guest_to_neighbours_A": {"W": [2.06, 2.08, 2.08, 2.12]}, "guest_Voronoi_volume_A3": 12.5, "largest_move_of_the_host_A": 0.12, "guest_Bader_charge_e": -1.27, "segregation_energy_eV": -3.0}}, {"form": "interstitial, 0.8 Å from the plane", "such_places_per_nm2": 5.32, "r²SCAN": {"nearest_site_of_the_clean_cell_A": 1.95, "guest_to_neighbours_A": {"W": [2.06, 2.07, 2.11, 2.13, 2.32]}, "guest_Voronoi_volume_A3": 12.2, "largest_move_of_the_host_A": 0.13, "guest_Bader_charge_e": -1.27, "segregation_energy_eV": -2.96}}, {"form": "interstitial, 0.3 Å from the plane", "such_places_per_nm2": 5.32, "r²SCAN": {"nearest_site_of_the_clean_cell_A": 2.07, "guest_to_neighbours_A": {"W": [2.11, 2.14, 2.17, 2.21, 2.34]}, "guest_Voronoi_volume_A3": 12.4, "largest_move_of_the_host_A": 0.09, "guest_Bader_charge_e": -1.25, "segregation_energy_eV": -2.86}}, {"form": "interstitial, 0.9 Å from the plane", "such_places_per_nm2": 5.32, "r²SCAN": {"nearest_site_of_the_clean_cell_A": 1.93, "guest_to_neighbours_A": {"W": [2.06, 2.08, 2.11, 2.12]}, "guest_Voronoi_volume_A3": 12.4, "largest_move_of_the_host_A": 0.17, "guest_Bader_charge_e": -1.27, "segregation_energy_eV": -2.84}}, {"form": "interstitial, 1.9 Å from the plane", "such_places_per_nm2": 5.32, "r²SCAN": {"nearest_site_of_the_clean_cell_A": 1.27, "guest_to_neighbours_A": {"W": [2.03, 2.04, 2.04, 2.07]}, "guest_Voronoi_volume_A3": 12.7, "largest_move_of_the_host_A": 0.93, "guest_Bader_charge_e": -1.26, "segregation_energy_eV": -2.39}}], "lowest_form": {"segregation_energy_eV": {"r²SCAN": -3.05, "PBEsol": -2.93, "RPBE": -2.84}, "agreement": "The methods agree on the sign. In r²SCAN, PBEsol and RPBE the boundary binds the guest. They span 0.21 eV, or 7% of the largest."}, "cohesion": {"method": "The cell is parted at the weakest cut that was found for the clean boundary (others may be as weak) by 13 Å of vacuum, with a dipole correction, and relaxed. The change in the work of separation is the guest's energy on the faces less that in its lowest form at the boundary (Rice and Wang's measure), so a positive one strengthens it and a negative one embrittles it. This is ideal brittle parting, with no plasticity, and it matters only as far as the guest gathers there. r²SCAN relaxed 3 of the potential's forms on the faces.", "lab_check": "This sort passed its lab check, of the sign of a guest's effect on cohesion in metals. Most of those measurements are loose, and the size of the change is unchecked.", "with_the_guest_in_its_lowest_form_on_or_just_under_either_face": {"form": "added, 1.4 Å beyond the outermost plane of a face", "r²SCAN": {"guest_to_neighbours_A": {"W": [1.93, 1.94]}, "largest_move_of_the_host_A": 0.11, "guest_Bader_charge_e": -1.11, "change_in_work_function_eV": 0.25, "segregation_energy_eV": -5.51}, "change_in_work_of_separation_eV_per_guest": {"r²SCAN": -2.46, "PBEsol": -2.31, "RPBE": -2.6}, "at_this_coverage": {"r²SCAN": {"J_m2": -0.42, "percent_of_the_clean_work": -8.2}}, "agreement": "The methods agree on the sign. In r²SCAN, PBEsol and RPBE it lowers the work of separation of the boundary. They span 0.29 eV, or 11% of the largest."}, "with_the_guest_left_where_that_cut_finds_it": {"form": "added, 1.4 Å beyond the outermost plane of a face", "r²SCAN": {"guest_to_neighbours_A": {"W": [1.93, 1.94]}, "largest_move_of_the_host_A": 0.11, "guest_Bader_charge_e": -1.11, "change_in_work_function_eV": 0.25, "segregation_energy_eV": -5.51}, "change_in_work_of_separation_eV_per_guest": {"r²SCAN": -2.46, "PBEsol": -2.31, "RPBE": -2.6}, "at_this_coverage": {"r²SCAN": {"J_m2": -0.42, "percent_of_the_clean_work": -8.2}}, "agreement": "The methods agree on the sign. In r²SCAN, PBEsol and RPBE it lowers the work of this parting, which isn't the easiest. They span 0.29 eV, or 11% of the largest."}}, "structure": {"about": "The lowest form at the boundary, relaxed in r²SCAN, in Å, from the guest outwards. The boundary is normal to z.", "cell": [[7.318, 6.846, 0.0], [-6.404, 6.846, 0.0], [0.0, 0.0, 25.992]], "atoms": "O 0.00 0.00 0.00; W 0.61 0.60 1.83; W -0.30 0.56 -1.94; W -1.32 -1.54 -0.26; W 1.55 -1.42 -0.21; W -2.20 0.56 1.71; W 2.48 0.55 -1.92; W -0.35 3.12 1.13; W 0.57 -1.87 -2.82; W -1.26 -1.82 2.65; W -1.31 2.97 -1.25; W 1.42 2.97 -1.26; W 1.50 -1.82 2.67; W -3.08 0.55 -1.84; W 3.34 0.55 1.61; W 0.56 -3.74 1.10; W -2.19 -1.85 -2.79; W 2.38 3.08 1.10; W -0.41 -3.87 -1.25; W -3.99 -1.46 -0.17; W -0.33 0.12 4.31; W 4.25 -1.45 -0.18; W 0.54 2.52 -3.69; W -3.09 3.08 1.11; W -2.20 -3.78 1.10; W -1.26 2.55 3.54; W 1.50 2.55 3.54; W -1.29 0.09 -4.48; W 2.34 -3.87 -1.25; W 1.47 0.08 -4.48; W 3.31 -1.87 -2.79; W 2.43 0.12 4.31; W -2.20 2.51 -3.68; W -4.01 -1.83 2.65; W -4.89 0.56 1.61; W -3.18 -3.89 -1.26; W -3.08 0.13 4.27; W 4.24 -1.80 2.66; W 0.60 5.39 -0.18; W 5.17 0.54 -1.82; W 3.29 2.52 -3.68; W -0.34 -4.30 3.51; W 0.59 -2.32 5.18; W -0.36 4.99 -2.79; W 0.58 5.04 2.65; W -1.29 -4.34 -3.67; W -0.38 -2.36 -5.33; W 1.46 -4.34 -3.67; W -4.00 2.55 3.52; W -4.94 -1.86 -2.79; W -4.03 0.09 -4.45; W 4.23 2.54 3.52; W -2.15 -2.32 5.17; W -5.81 0.54 -1.82; W 4.21 0.08 -4.46; W 2.37 -2.36 -5.33; W 6.10 0.55 1.60; W 0.59 2.07 6.03; W -0.38 2.04 -6.20; W 3.34 -2.32 5.18; W -3.12 -2.35 -5.33; W 5.16 0.13 4.28; W -2.16 2.07 6.03; W -0.32 4.53 5.18; W 2.37 2.04 -6.20; W -1.24 -0.37 6.84; W 1.51 -0.37 6.84; W 0.53 -0.40 -7.01; W -1.29 4.49 -5.33; W 1.46 4.50 -5.33; W 3.34 2.07 6.03; W -5.82 0.13 4.28; W -3.13 2.04 -6.19; W 2.42 4.53 5.18; W -2.21 -0.40 -7.01; W 3.28 -0.39 -7.01; W -1.24 -4.78 6.02; W 1.50 -4.78 6.02; W 0.54 -4.81 -6.19; W -3.98 -0.37 6.84; W 4.26 -0.37 6.84; W -0.37 -6.76 -4.45; W -2.21 -4.81 -6.19; W -0.33 -2.83 7.70; W -1.30 -2.85 -7.85; W 1.44 -2.85 -7.85; W 2.42 -2.83 7.70; W -4.96 -0.39 -7.00; W -0.33 1.58 8.58; W -3.07 -2.83 7.70; W -1.24 4.02 7.70; W 1.50 4.02 7.70; W 0.53 4.00 -7.85; W -1.30 1.55 -8.75; W 1.44 1.55 -8.75; W 2.42 1.58 8.58; W -2.22 4.00 -7.85; W -3.07 1.58 8.58; W 6.02 -0.39 -7.01; W -4.05 -2.85 -7.85; W 0.60 -0.85 9.35; W 0.59 6.48 6.83; W -0.37 -0.86 -9.50; W -2.14 -0.85 9.35; W -4.04 1.55 -8.74; W 4.19 1.55 -8.74; W 2.37 -0.86 -9.50; W 3.35 -0.85 9.35; W -3.12 -0.86 -9.50; W 0.59 -5.27 8.57; W 5.16 1.58 8.57; W -0.39 -5.29 -8.74; W -4.89 -0.85 9.34; W 5.12 -0.86 -9.50; W -1.25 -3.33 10.23; W 0.58 3.51 10.23; W 1.49 -3.33 10.23; W 0.53 -3.35 -10.37; W -0.38 3.50 -10.37; W -2.17 3.51 10.23; W -0.31 6.00 9.35; W -2.21 -3.35 -10.37; W 2.36 3.50 -10.37; W -5.86 -0.86 -9.50; W 3.32 3.51 10.23; W -1.28 1.12 11.20; W 1.47 1.12 11.20; W 3.28 -3.35 -10.37; W 0.50 1.14 -11.41; W -2.25 1.14 -11.41; W -0.27 -1.31 11.75; W 3.24 1.14 -11.41; W -4.02 1.12 11.20; W 4.21 1.12 11.20; W -1.27 -1.39 -11.90; W 1.47 -1.39 -11.90; W 2.47 -1.31 11.75; W -3.02 -1.31 11.75; W -4.99 1.14 -11.41; W -0.36 -5.73 11.20; W -4.02 -1.39 -11.90; W 4.22 -1.39 -11.90; W -1.33 -5.71 -11.41; W 5.22 -1.31 11.75; W 1.56 5.53 11.75; W 0.56 5.46 -11.90; W -0.37 3.13 12.82; W 0.54 -3.72 12.82; W 2.37 3.13 12.82; W -2.20 -3.72 12.82; W -3.12 3.13 12.82"}, "run_times": ["relaxations with the learned potential PET-MAD, which propose the guest's sites, 3 runs (128 to 150 atoms): 50 to 177 s each on 16 vCPUs (AMD EPYC, Intel Xeon).", "r²SCAN relaxation, 6 runs (128 to 151 atoms): 142 to 557 s each on 8 vCPUs (AMD EPYC).", "r²SCAN single point, with a search for lower electronic states, in the DFT code (128 atoms): 325 s on 16 vCPUs (AMD EPYC).", "r²SCAN single point, with a search for lower electronic states, in the DFT code, 10 runs (128 to 151 atoms): 34 to 108 s each on one H200.", "PBEsol stresses of the perfect crystal, for its lattice, in the DFT code (1 atoms): 4 s on 16 vCPUs (AMD EPYC).", "PBEsol single point, with a search for lower electronic states, in the DFT code, 7 runs (128 to 151 atoms): 16 to 50 s each on one H200.", "RPBE stresses of the perfect crystal, for its lattice, in the DFT code (1 atoms): 5 s on 16 vCPUs (AMD EPYC).", "RPBE single point, with a search for lower electronic states, in the DFT code, 6 runs (128 to 151 atoms): 18 to 48 s each on one H200.", "r²SCAN relaxation, in which at least one calculation stopped for want of memory, 7 runs: 462 to 1,161 s each on 8 vCPUs (AMD EPYC).", "r²SCAN relaxation, 5 runs (150 to 151 atoms): 17 to 38 s each on one H200.", "r²SCAN relaxation, 11 runs (150 to 151 atoms): 228 to 860 s each on 16 vCPUs (AMD EPYC).", "r²SCAN single point, with a search for lower electronic states, in the DFT code, 2 runs (150 to 151 atoms): 51 to 53 s each on one H100.", "RPBE single point, with a search for lower electronic states, in the DFT code (151 atoms): 49 s on one H100."]}